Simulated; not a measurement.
{"series": "W in silicides, on a non-metal's site", "what_changes": "the host", "about": "These values are gathered from the members' own records, and the series may have further members that aren't given here. A pair of members is compared in the methods that have both. The methods disagree on it if two put it in opposite orders, each by more than any stated margin, and it's otherwise too close to tell if one is within that margin. Signs are counted likewise. A percentage is null where the mean size is within the margin. Agreement between methods doesn't show that they're right.", "quantities": [{"quantity": "the solution energy from the guest's element, with the replaced atom going to its own pure element, in eV", "methods_and_checks": [{"for": ["C49 TiSi₂ (Si site)", "TiSi (Si site)", "TiSi₂ (Si site)", "Ti₅Si₃ (Si site)", "CoSi₂ (Si site)", "NiSi (Si site)", "NiSi₂ (Si site)", "Ni₂Si (Si site)", "Ni₃Si (Si site)", "ZrSi₂ (Si site)", "NbSi₂ (Si site)", "MoSi₂ (Si site)", "Mo₃Si (Si site)", "CsCl-type RuSi (Si site)", "RhSi (Si site)", "Pd₂Si (Si site)", "TaSi₂ (Si site)", "IrSi (Si site)"], "about": "Calculated in the DFT code at 0 K, at r²SCAN's structures, which began from a learned potential's search. The other methods are single points. These solution energies haven't been checked against measurements."}, {"for": ["CoSi (Si site)"], "about": "The other methods are single points. These solution energies haven't been checked against measurements."}], "members": [{"member": "C49 TiSi₂ (Si site)", "r²SCAN": 1.77, "PBEsol": 1.99, "RPBE": 1.7, "optB86b-vdW": 1.8}, {"member": "TiSi (Si site)", "r²SCAN": 3.34, "PBEsol": 3.4, "RPBE": 3.1, "optB86b-vdW": 3.18}, {"member": "TiSi₂ (Si site)", "r²SCAN": 1.97, "PBEsol": 2.19, "RPBE": 1.91, "optB86b-vdW": 1.95}, {"member": "Ti₅Si₃ (Si site)", "r²SCAN": 3.5, "PBEsol": 3.49, "RPBE": 3.23, "optB86b-vdW": 3.25}, {"member": "CoSi (Si site)"}, {"member": "CoSi₂ (Si site)", "r²SCAN": 0.97, "PBEsol": 1.15, "RPBE": 0.87, "optB86b-vdW": 0.93}, {"member": "NiSi (Si site)", "r²SCAN": 3.28, "PBEsol": 3.3, "RPBE": 3.05, "optB86b-vdW": 3.13}, {"member": "NiSi₂ (Si site)", "r²SCAN": 1.7, "PBEsol": 1.82, "RPBE": 1.64, "optB86b-vdW": 1.64}, {"member": "Ni₂Si (Si site)", "r²SCAN": 2.93, "PBEsol": 3.0, "RPBE": 2.75, "optB86b-vdW": 2.77}, {"member": "Ni₃Si (Si site)", "r²SCAN": 1.79, "PBEsol": 1.8, "RPBE": 1.58, "optB86b-vdW": 1.53}, {"member": "ZrSi₂ (Si site)", "r²SCAN": 2.36, "PBEsol": 2.57, "RPBE": 2.29, "optB86b-vdW": 2.41}, {"member": "NbSi₂ (Si site)", "r²SCAN": 2.74, "PBEsol": 2.84, "RPBE": 2.57, "optB86b-vdW": 2.61}, {"member": "MoSi₂ (Si site)", "note": "Its own record lists a doubt.", "r²SCAN": 3.72, "PBEsol": 3.79, "RPBE": 3.46, "optB86b-vdW": 3.5}, {"member": "Mo₃Si (Si site)", "r²SCAN": 2.39, "PBEsol": 2.48, "RPBE": 2.14, "optB86b-vdW": 2.19}, {"member": "CsCl-type RuSi (Si site)", "note": "Its own record lists a doubt.", "r²SCAN": 2.83, "PBEsol": 3.04, "RPBE": 2.73, "optB86b-vdW": 2.78}, {"member": "RhSi (Si site)", "r²SCAN": 3.66, "PBEsol": 3.87, "RPBE": 3.4, "optB86b-vdW": 3.46}, {"member": "Pd₂Si (Si site)", "r²SCAN": 3.67, "PBEsol": 3.79, "RPBE": 3.4, "optB86b-vdW": 3.49}, {"member": "TaSi₂ (Si site)", "r²SCAN": 2.64, "PBEsol": 2.72, "RPBE": 2.44, "optB86b-vdW": 2.49}, {"member": "IrSi (Si site)", "r²SCAN": 2.51, "PBEsol": 2.74, "RPBE": 2.28, "optB86b-vdW": 2.31}]}]}